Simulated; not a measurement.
{"formula": "BaRu4P12", "space_group": "Im-3", "property": "orbital make-up of the electronic states", "method": {"name": "r²SCAN, with Löwdin's projections of the states", "program": "our DFT code", "known_error": "In our tests on 61 crystals, our DFT code and VASP agreed within 0.05 eV on a centre and 1 point on a share nine times in ten, but another choice of orbitals often changes a share by 10 to 60% of itself, and typically moves a centre by 0.1 eV, or by 0.3 for an early metal's d and 0.7 for a metal's p."}, "notes": ["Our DFT code projects the states on free atoms' orbitals, made orthogonal by Löwdin's method, and our own script averages over energy, so counts and shares are approximate.", "A shell's centre is the mean energy of the middle 80% of its filled states, over all its element's atoms, and its marks are the means around their 10% and 90% points. Its count includes its share of the bonds, so a formally empty shell has one too.", "Energies are from the Fermi level, and states are counted down to −12 eV, or −17 for Ba 5p and P 3p. A shell may have gaps between its marks, so its centre is a mean and needn't be a level. Weight in a distant band can pull a mark far out, and the centre too.", "Densities of states are of both spins, and are converged to about 5%, except beside narrow peaks and in dips. Those at the Fermi level are averaged over about 0.1 eV, so beside a steep edge they take in its tail.", "The rest of the states lies in shells that aren't named, such as most elements' outer s, or in no orbital, as between the atoms. Most metals' empty p shells aren't projected on, so their neighbours' counts and shares take in part of that weight.", "The empty d shell of Ba is projected on for the shares, and not for the counts.", "The d shell of Ba is wide enough to take in part of the neighbours' states, so its weight at the Fermi level can be too high.", "These states are calculated without spin–orbit coupling, which would split Ba 5p."], "structure": {"cell": {"a": 8.126}, "sites": [["Ba", "2a", 0, 0, 0], ["Ru", "8c", 0.25, 0.25, 0.25], ["P", "24g", 0, 0.1446, 0.3609]], "relaxed_in": "r²SCAN", "starting_structure": "a guess, made by putting other elements into another crystal's structure, and relaxing or resizing it with learned potentials"}, "values": {"filled_shells": {"Ba 5p": {"electrons_per_atom": 5.9, "centre_eV": -12.32, "lower_mark_eV": -13.4, "upper_mark_eV": -8.8}, "Ru 4d": {"electrons_per_atom": 7.5, "centre_eV": -1.93, "lower_mark_eV": -5.3, "upper_mark_eV": -0.4}, "P 3p": {"electrons_per_atom": 3.4, "centre_eV": -3.59, "lower_mark_eV": -8.7, "upper_mark_eV": -0.7}}, "states_at_the_fermi_level_per_eV_per_atom": 0.21, "mean_states_per_eV_per_atom_in_ranges_from_the_fermi_level": {"−1.5 to 0 eV": 1.01, "−0.3 to 0 eV": 0.86, "0 to 0.3 eV": 0.097, "0 to 1.5 eV": 0.078}, "shares_at_the_fermi_level_percent": {"P 3p": 46, "Ru 4d": 46, "Ba 5d": 3, "the rest": 5}, "states_at_the_fermi_level_per_eV_per_atom_of_its_element": {"Ba 5d": 0.11, "Ru 4d": 0.42, "P 3p": 0.14}}, "ground_state": {"method": "r²SCAN", "program": "our DFT code", "energy_above_hull_meV_per_atom": 32, "magnetic_order": "none"}, "notes_on_the_results": {"notes": ["Within 1.5 eV of the Fermi level the density of states, per eV and atom and averaged over about 0.1 eV, is highest (1.26) at −0.70 eV. It stays above half of that from −1.58 to −0.08 eV, which reaches beyond those 1.5 eV. Within 1.5 eV of the Fermi level it is lowest (0.009) at the upper end of that range."]}, "run_times": {"this_property": ["Our DFT code, r²SCAN single point with density of states, 2 runs (17 atoms, 6×6×6 k-mesh, 12×12×12 k-mesh for the density of states): 18 s each on 16 vCPUs (AMD EPYC).", "Of these, the runs added for the analysis of the shells (methods run: r²SCAN) used 4.8 vCPU-minutes.", "Of these, the runs added for the analysis of the Fermi level (methods run: r²SCAN) used 4.8 vCPU-minutes.", "A calculation may also rest on runs that weren't added for it."]}}